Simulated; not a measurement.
{"series": "Ordered monolayers: R = ethyl; bare Ir(111); 4.49 molecules per nm²", "what_changes": "the head", "about": "These values are gathered from the members' own records, and the series may have further members that aren't given here. A pair of members is compared in the methods that have both. The methods disagree on it if two put it in opposite orders, each by more than any stated margin, and it's otherwise too close to tell if one is within that margin. Signs are counted likewise. A percentage is null where the mean size is within the margin. Agreement between methods doesn't show that they're right.", "quantities": [{"quantity": "the energy of the equation, per molecule, in eV"}, {"quantity": "the change of work function, in eV", "methods_and_checks": ["Plane-wave PAW DFT in VASP 6.6.1, at 0 K with no vibrations. rev-vdW-DF2 relaxed the structures, and r²SCAN+rVV10, optB88-vdW and BEEF-vdW are single points on those. These calculations missed our marks against measured monolayers, as their changes of work function are off by 69 to 87%, mostly too negative, and their energies are unchecked. A second, harder search of 55 random layers found a packing over 0.1 eV lower for 3 of them, by up to 0.3 eV (16%). It moved their changes of work function, which depend strongly on the packing, by about 0.14 eV (12%) on average, and by up to 1.6 eV."], "members": [{"member": "R–COOH → RCOO* + ½ H₂", "r²SCAN+rVV10": -2.14, "BEEF-vdW": -1.98}, {"member": "R–PO(OH)₂ → RPO₃H* + ½ H₂", "r²SCAN+rVV10": -2.4, "BEEF-vdW": -2.25}, {"member": "R–SH → RS* + ½ H₂", "r²SCAN+rVV10": -2.1, "BEEF-vdW": -1.94}], "agreement": {"margin": 0.3, "all methods": {"on_each_member's_sign": {"agree": 3, "disagree": 0}, "on_each_pair's_order": {"agree": 0, "disagree": 0, "too_close_to_tell": 3}}}}]}